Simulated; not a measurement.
{"material": "amorphous Ge₁₇Sb₅Te₆₁.₆Se₁₆.₄", "family": "chalcogenide glasses", "design": {"Ge": 17, "As": 0, "Sb": 5, "Si": 0, "Ga": 0, "chalcogens": {"Te": 79, "Se": 21}}, "nominal_atomic_percent": {"Ge": 17, "Sb": 5, "Te": 61.62, "Se": 16.38}, "method": "One small cell of this glass, which a learned potential quenched from the melt. r²SCAN-D3 in the DFT code relaxed the atoms without spin, in a cell whose volume the potential had set, and HSE06 was run on the result. A gap lies between a cell's highest filled and lowest empty levels at Γ. The gap without tail states leaves about four orbitals per hundred atoms out of each band. The formation energy is from the elements' crystals, with no correction. The quench is many orders of magnitude faster than any real melt's, and the glass has no hydrogen or pores, so a deposited film may be denser or lighter. This composition may crystallise or unmix when it is really melted. In tests r²SCAN-D3 lowered the potential's resting cells by 20 to 75 meV/atom, so the potential's structures are approximate.", "check_against_measurements": "None of these values has been checked against measurements.", "atoms_in_the_cell": {"Ge": 13, "Sb": 4, "Se": 13, "Te": 48}, "shows_crystalline_order": false, "formation_energy_ev_per_atom": 0.028, "r2scan_gap_ev": 0.323, "r2scan_gap_without_tail_states_ev": 0.907, "hse06_gap_ev": 0.421, "hse06_gap_without_tail_states_ev": 1.228, "relaxation": {"converged": true, "steps": 18, "energy_change_ev": -2.778, "largest_force_left_ev_per_angstrom": 0.037}, "structure_from_the_learned_potential": {"cubic_cell_side_angstrom": 13.957, "positions_angstrom": {"Ge": [[2.654, 1.908, 11.347], [2.543, 9.478, 7.316], [8.57, 8.106, 5.555], [2.578, 13.07, 8.957], [11.374, 10.911, 4.888], [7.767, 11.548, 11.298], [0.352, 9.136, 4.173], [13.429, 0.221, 2.658], [1.021, 12.684, 5.865], [5.806, 13.226, 1.905], [0.926, 9.641, 9.278], [3.725, 7.603, 10.492], [7.884, 12.342, 0.887]], "Sb": [[5.861, 9.635, 2.68], [0.205, 2.371, 13.633], [10.761, 12.9, 8.759], [11.081, 10.442, 2.244]], "Se": [[13.718, 13.848, 0.218], [12.835, 9.412, 6.044], [8.704, 7.143, 7.758], [3.864, 13.887, 10.79], [5.65, 10.525, 11.579], [0.32, 1.82, 11.037], [2.828, 2.232, 13.689], [2.585, 9.405, 4.881], [2.339, 9.392, 11.201], [7.746, 13.445, 12.732], [9.497, 5.109, 10.737], [7.831, 9.962, 0.875], [2.894, 5.65, 11.633]], "Te": [[3.885, 5.289, 2.03], [12.289, 13.333, 5.476], [13.696, 2.953, 3.069], [7.821, 12.506, 8.802], [6.535, 3.249, 12.964], [8.938, 10.682, 5.799], [0.202, 12.123, 9.506], [1.582, 6.496, 0.789], [11.142, 13.561, 11.466], [12.894, 7.95, 9.439], [6.993, 4.535, 10.265], [13.886, 10.862, 2.221], [12.077, 6.251, 12.431], [13.617, 4.46, 8.692], [13.086, 2.021, 7.456], [7.017, 5.279, 7.378], [10.286, 7.036, 3.902], [10.098, 13.084, 2.076], [7.71, 5.285, 0.394], [9.865, 1.978, 8.209], [8.351, 1.344, 5.367], [11.359, 5.0, 0.885], [3.593, 3.891, 9.897], [0.083, 6.709, 3.147], [3.794, 12.556, 0.355], [2.801, 4.891, 5.773], [10.782, 9.775, 9.002], [11.937, 10.988, 12.625], [1.909, 1.037, 7.232], [0.211, 5.684, 6.208], [10.732, 4.73, 5.38], [9.644, 9.619, 11.719], [4.233, 11.405, 7.816], [10.586, 2.749, 11.105], [6.263, 8.1, 11.035], [5.689, 2.04, 4.761], [5.652, 12.06, 4.191], [2.367, 2.637, 3.876], [10.546, 2.513, 0.031], [3.474, 9.942, 1.032], [3.764, 7.242, 7.913], [9.86, 2.811, 3.563], [2.008, 13.553, 3.465], [5.936, 1.878, 2.001], [5.476, 6.929, 0.48], [13.367, 8.373, 13.618], [6.205, 7.502, 4.699], [7.329, 1.321, 9.285]]}}, "structure_relaxed_by_dft": {"cubic_cell_side_angstrom": 13.957, "positions_angstrom": {"Ge": [[2.789, 2.066, 11.22], [2.538, 9.477, 7.259], [8.233, 8.305, 5.49], [2.413, 13.144, 9.04], [11.348, 11.02, 5.111], [7.665, 11.554, 11.602], [0.162, 8.998, 4.158], [13.587, 13.933, 2.433], [0.893, 12.576, 5.871], [5.853, 12.919, 2.067], [0.964, 9.6, 9.275], [4.006, 7.658, 10.171], [8.038, 12.33, 1.059]], "Sb": [[5.76, 9.453, 2.416], [0.303, 2.365, 13.55], [10.724, 12.761, 8.897], [10.997, 10.544, 2.529]], "Se": [[0.32, 13.804, 0.056], [12.776, 9.362, 6.097], [8.468, 7.298, 7.622], [3.936, 0.035, 10.688], [5.632, 10.418, 12.118], [0.485, 1.732, 10.908], [2.996, 2.775, 13.433], [2.428, 9.277, 4.848], [2.46, 9.195, 11.126], [7.755, 13.5, 12.934], [9.584, 4.972, 10.521], [8.267, 9.977, 0.734], [3.001, 5.657, 11.014]], "Te": [[3.978, 5.623, 2.485], [12.237, 13.427, 5.584], [13.639, 2.869, 2.785], [7.867, 12.035, 9.046], [6.733, 3.094, 12.661], [8.784, 10.911, 5.659], [0.222, 12.02, 9.894], [1.677, 6.688, 1.257], [11.136, 13.544, 11.527], [12.79, 8.038, 9.46], [7.083, 4.247, 9.941], [13.797, 10.8, 2.218], [12.379, 6.216, 12.409], [0.01, 4.343, 8.993], [13.263, 2.188, 7.46], [7.714, 4.92, 6.917], [9.984, 7.278, 3.757], [10.222, 13.252, 2.188], [7.402, 5.211, 0.247], [9.87, 1.667, 8.215], [7.835, 1.879, 5.617], [11.245, 5.107, 0.748], [3.767, 3.818, 9.436], [13.694, 6.524, 3.184], [4.027, 12.281, 0.263], [2.52, 5.114, 5.537], [10.493, 9.655, 9.258], [12.06, 11.04, 12.714], [1.828, 0.971, 7.152], [0.357, 6.138, 6.913], [10.833, 5.036, 5.098], [9.64, 9.728, 12.239], [4.039, 11.582, 7.791], [10.624, 2.712, 11.088], [6.39, 8.01, 11.248], [5.452, 2.57, 4.323], [5.398, 11.658, 4.237], [2.068, 2.533, 4.149], [10.794, 2.512, 0.028], [3.118, 9.799, 1.185], [4.403, 7.692, 7.639], [9.849, 2.764, 3.872], [2.059, 13.445, 3.566], [5.869, 1.562, 1.817], [5.194, 6.858, 0.198], [12.991, 8.452, 0.032], [5.909, 7.42, 4.406], [7.34, 1.327, 9.289]]}}, "run_times": ["a learned potential's quench at 0.5 K/ps in LAMMPS, 4 melts to a run, 4 runs (399 to 401 atoms): 5,211 to 5,506 s each on 4 vCPUs (AMD EPYC, Intel Xeon).", "a learned potential's quench of 6 small cells in LAMMPS (81 atoms): 187 s on 4 vCPUs (Intel Xeon).", "r²SCAN-D3 relaxation, 6 runs (78 to 81 atoms): 214 to 594 s each on 16 vCPUs (AMD EPYC, Intel Xeon).", "r²SCAN-D3 single point, 6 runs (78 to 81 atoms): 15 to 26 s each on 16 vCPUs (AMD EPYC, Intel Xeon).", "HSE06 single point, 6 runs (78 to 81 atoms): 36 to 61 s each on 16 vCPUs (AMD EPYC)."]}